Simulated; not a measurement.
{"property": "how strain changes a point defect's energies", "host": "monoclinic ZrO2", "formula": "ZrO2", "defect": "Al on a site of Zr paired with La on a site of Zr", "symbol": "Al_Zr–La_Zr", "method": "Plane-wave PAW DFT, in a supercell of 144 sites with one k-point away from Γ, Gaussian smearing of 0.01 eV and no symmetry, at 0 K and without vibrations, dispersion or spin–orbit coupling. Each charge starts from its own lowest site, structure and spin, which a search of many sites, rebonded shapes and random moves had found in r²SCAN and HSE06, without strain and with an older build. HSE06 relaxed the atoms to 0.005 eV/Å without strain, and to 0.01 at each strain of the series. DD-r²SCAN and r²SCAN each moved the atoms again, without strain. Each method has its own lattice and elastic constants, and its cutoff's middle is 510 eV in HSE06, 570 eV in DD-r²SCAN and 570 eV in r²SCAN. DD-r²SCAN is a dielectric-dependent global hybrid on r²SCAN, whose 20.6% of exact exchange is the inverse of r²SCAN's optical permittivity. Each relaxed cell was searched for lower electronic states. A strained one starts from the unstrained structure and magnetic order, so another form may come lower under strain. Dipoles come from the stress less the perfect supercell's, averaged over the defect's own symmetry. Charged formation energies have Kumagai and Oba's correction, with r²SCAN's static permittivity and its slope in the strain. Their dipoles take the band edge's own slope, in place of the program's estimated offset.", "known_error": "Against measurements, and as a share of their mean size, HSE06 missed the volumes of 12 dopants in Si, Ge, GaAs and diamond by 20% on average, the pressure shifts of 16 levels in Si, Ge, GaAs and InP by 19%, and the traceless dipoles of 6 defects in Si and diamond by 26%, with every clear sign right. Most of those levels' shifts are largely the band's own. No other host was checked, and so no oxide or nitride.", "definitions": "Strain and stress are positive in tension. The conventional cell's a lies along x and its b in the plane of x and y, and tensors are listed as xx, yy, zz, yz, xz and xy. The elastic dipole is minus the formation energy's slope in the strain, with the atoms' chemical potentials fixed. The relaxation volume is that energy's slope in the pressure, where 1 Å³ is 6.24 meV/GPa. It's the crystal's change of volume at a fixed number of sites. An atom's listed neighbours are only its nearest, and may leave out bonds that are over about a tenth longer. A charged defect's values depend on where its electrons go, and have the Fermi level tied to the valence band's top unless they name the conduction band. Where a strain splits either edge, dipoles and slopes take its mean, while the series takes the highest valence state and the lowest conduction one. Under biaxial strain the crystal is a film on the named plane with a free face, and under uniaxial stress a bar along the named direction with free sides, both by linear elasticity. The values hold only for the printed form and its copies under the host's symmetry. Any form on an unlike site or along an unlike bond wasn't strained, though it can lie close in energy and have slopes of the other sign.", "notes": ["By the search it can also take the charge 0, at which it wasn't strained."], "host_crystal": {"space_group": "P2_1/c", "a_b_c_Å": {"HSE06": [5.15, 5.197, 5.323], "DD-r²SCAN": [5.135, 5.199, 5.305], "r²SCAN": [5.153, 5.225, 5.33]}, "β_in_HSE06_degrees": 99.6, "volume_per_atom_Å3": {"HSE06": 11.71, "DD-r²SCAN": 11.65, "r²SCAN": 11.8}, "bulk_modulus_GPa": {"HSE06": 203, "DD-r²SCAN": 185, "r²SCAN": 176}, "elastic_constants_in_HSE06_GPa": {"C11": 344, "C12": 177, "C13": 107, "C15": 45, "C22": 393, "C23": 170, "C25": -6, "C33": 293, "C35": 1, "C44": 87, "C46": -10, "C55": 92, "C66": 130}, "band_gap_eV": {"HSE06": 5.3, "DD-r²SCAN": 6.02, "r²SCAN": 4.15}, "gap_under_pressure_meV_per_GPa": {"HSE06": -3.6, "DD-r²SCAN": 1.9, "r²SCAN": 0.8}, "dipole_to_add_per_unit_charge_for_the_conduction_band_in_HSE06_eV": [0.1, 3.7, -3.5, 0.0, -2.1, 0.0]}, "states": [{"charge": -2, "net_spin_μB": 0, "structure_in_HSE06": {"point_group_within_0.1_Å": "1", "in_words": "One La has 7 O at 2.26 to 2.53 Å, and lies 0.30 Å from a site of Zr, which in the perfect crystal has 7 neighbours at a mean 2.15 Å. One Al has 6 O at 1.84 to 2.12 Å, and lies 0.26 Å from a site of Zr, which in the perfect crystal has 7 neighbours at a mean 2.15 Å. The host's other largest moves are O by 0.52 Å and O by 0.50 Å.", "nearest_atoms_Å": ["La -1.31 1.28 0.26", "Al 1.30 -1.28 -0.26", "O 0.62 0.10 0.75", "O -0.30 -2.25 -0.41", "O 0.57 -0.44 -1.88", "O 2.06 -2.41 1.24", "O 2.42 -2.64 -1.30", "O 2.90 -0.09 -0.98", "O -0.29 3.18 -0.44", "O -2.34 -0.17 -1.22", "O -0.64 2.16 2.35", "O -2.75 -0.19 1.59", "O -2.69 2.57 -1.41", "O -3.14 2.61 1.39", "O 2.85 0.15 1.86"]}, "Bader_charges_and_volumes_in_HSE06": "La +2.18 e and 16.7 Å³; Al +2.59 e and 3.5 Å³; the perfect host's O -1.36 e and 12.7 Å³; the perfect host's Zr +2.73 e and 9.8 Å³", "elastic_dipole_eV": {"HSE06": [17.6, 4.6, 7.6, -0.4, 5.5, 7.7], "DD-r²SCAN": [19.0, 3.8, 10.4, -0.4, 5.5, 7.9], "r²SCAN": [18.2, 3.5, 9.8, -0.4, 5.4, 7.4]}, "relaxation_volume_Å3": {"HSE06": 8.0, "DD-r²SCAN": 10.8, "r²SCAN": 10.7}, "relaxation_volume_with_the_Fermi_level_at_the_conduction_band_Å3": {"HSE06": 9.2, "DD-r²SCAN": 10.2, "r²SCAN": 10.5}, "slopes_of_the_formation_energy": {"meV_per_%_of_biaxial_strain": {"(0 0 1)": {"HSE06": -127, "DD-r²SCAN": -104, "r²SCAN": -98}}, "meV_per_%_of_strain_under_uniaxial_stress": {"[1 0 0]": {"HSE06": -120, "DD-r²SCAN": -140, "r²SCAN": -132}}}}], "agreement_of_the_methods": "Each of the defect's volumes and slopes has 3 methods. Of the 4 that aren't close to zero, they agree on every sign, and their range is a median 18% of the largest size.", "series_in_HSE06": {"hydrostatic_pressure": {"volume_change_%": [-1.5, 0.0, 1.5], "pressure_GPa": [2.91, 0.0, -3.05], "band_gap_eV": [5.294, 5.296, 5.311], "charge_-2": {"change_in_formation_energy_meV": [171, 0, -143], "mean_distance_from_La_to_its_6_nearest_O_Å": [2.36, 2.371, 2.382], "mean_distance_from_Al_to_its_5_nearest_O_Å": [1.937, 1.949, 1.963]}}, "biaxial_strain_on_(0 0 1)": {"strain_%": [-2.0, -1.0, 0.0, 1.0, 2.0], "stress_GPa": [-8.19, -4.09, 0.0, 3.97, 7.74], "volume_change_per_unit_strain": 1.05, "band_gap_eV": [5.553, 5.396, 5.296, 5.226, 5.17], "rise_of_the_valence_top_beyond_its_mean_slope_meV": [-42, -12, 0, -10, -36], "charge_-2": {"change_in_formation_energy_meV": [275, 136, 0, -122, -238], "mean_distance_from_La_to_its_6_nearest_O_Å": [2.359, 2.364, 2.371, 2.379, 2.388], "mean_distance_from_Al_to_its_5_nearest_O_Å": [1.942, 1.944, 1.949, 1.954, 1.961]}}, "uniaxial_stress_along_[1 0 0]": {"strain_%": [-1.0, 0.0, 1.0], "stress_GPa": [-2.3, 0.0, 2.43], "volume_change_per_unit_strain": 0.47, "band_gap_eV": [5.296, 5.296, 5.285], "charge_-2": {"change_in_formation_energy_meV": [120, 0, -120], "mean_distance_from_La_to_its_6_nearest_O_Å": [2.369, 2.371, 2.373], "mean_distance_from_Al_to_its_5_nearest_O_Å": [1.948, 1.949, 1.95]}}}, "run_times": ["HSE06 relaxation and search for lower states of the perfect supercell, in the DFT code (144 atoms): 37 s on one H200.", "HSE06 relaxation and search for lower states, in the DFT code (144 atoms): 36 s on one H100.", "HSE06 relaxations and searches for lower states under strain of the perfect supercell, in the DFT code, 2 runs (144 atoms): 54 to 107 s each on one H100.", "HSE06 relaxations and searches for lower states under strain of the perfect supercell, in the DFT code (144 atoms): 51 s on one H200.", "HSE06 relaxations and searches for lower states under strain, in the DFT code (144 atoms): 237 s on one H100.", "DD-r²SCAN relaxation and search for lower states of the perfect supercell, in the DFT code (144 atoms): 49 s on one H200.", "DD-r²SCAN relaxation and search for lower states, in the DFT code (144 atoms): 51 s on one H100.", "r²SCAN relaxation and search for lower states of the perfect supercell, in the DFT code (144 atoms): 147 s on 8 vCPUs (AMD EPYC).", "r²SCAN relaxation and search for lower states, in the DFT code (144 atoms): 260 s on 8 vCPUs (AMD EPYC 9755)."]}